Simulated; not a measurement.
{"title": "Ordered monolayers of R–PO(OH)₂ (R = dodecyl) on bare WC(0001), ending in W", "method": "Plane-wave PAW DFT in VASP 6.6.1, at 0 K with no vibrations. rev-vdW-DF2 relaxed the structures, and r²SCAN+rVV10, optB88-vdW and BEEF-vdW are single points on those. The three vdW-DFs use VASP's recommended PAW datasets at 500 eV, and r²SCAN+rVV10 harder ones at 600 eV. The single points have real-space projectors, a dipole correction and on a metal a finer mesh of k-points than the relaxations. Smearing is Gaussian, of 0.15 eV on a metal and otherwise 0.03, and energies are extrapolated to none. At each density, rigid molecules with extended chains were packed from random starts, the learned potential PET-MAD-S with D3 relaxed and varied the best of those, and DFT relaxed the lowest few. The free molecule is the lowest of up to four conformers, with its chain extended. A second search on the potential began from the lowest arrangements of the heads and their protons that it had found with ethyl tails.", "known_errors": "This kind of calculation missed our marks against measured monolayers, each of which was compared at its measured density, or else at the one with the lowest energy per molecule. For 33 layers the change of work function was off by 0.5 to 0.6 eV (69 to 87%, by the functional), mostly too negative, which is about as poor as guessing one value. Only 8 of those were measured from a clean face, and there rev-vdW-DF2 was off by 0.4 eV (56%). The tilts of 22 were off by 23° (109%), mostly too large. The thicknesses of 13 were off by 18%, and the densities of 18 by 19%, both mostly too small. The energies are unchecked. A second, harder search of 55 random layers found a packing over 0.1 eV lower for 3 of them, by up to 0.3 eV (16%). It moved their changes of work function, which depend strongly on the packing, by about 0.14 eV (12%) on average, and by up to 1.6 eV. Finer k-points moved 16 layers' energies by at most 0.02 eV (0.3% on average). The layer is a perfect crystal with at most three molecules in its cell, on a flat face. So small a cell can space the heads unevenly, which overstates a layer's crowding. A real layer has disordered chains, domains and pinholes, and may rebuild the face, as thiolates do on Cu, Ag and Au by binding adatoms. The search started from the stated form of the head, with acidic protons free to move, so another form may be lower. No barrier to forming the layer, or to its falling apart, was calculated. The energies leave out the entropy that a gas loses on binding, and any solvent, so they don't by themselves say which density forms. ", "face": {"name": "bare WC(0001), ending in W", "made": "The slab was cut from the bulk crystal, with 7 atomic layers, and W outermost on both sides. The lowest 3 are held at the bulk's places. It keeps the lattice constants of r²SCAN+rVV10, and was relaxed again in each layer's own cell."}, "molecule": {"formula": "C₁₂H₂₇O₃P", "smiles": "OP(=O)(O)CCCCCCCCCCCC", "R": "dodecyl"}, "equation": "R–PO(OH)₂ → RPO₃H* + ½ H₂", "notation": "* marks what is on the face, and a negative energy is downhill from the clean face and the gas. A tilt is from the face's normal, and the thickness runs from the clean face's highest atom to each molecule's highest, both other than H, and is averaged over the cell's molecules. The change of work function is that of the vacuum level over the face, against that under the slab.", "layers": [{"molecules_per_nm²": 4.55, "area_per_molecule_Å²": 22.0, "molecules_in_the_cell": 1, "k_points": "9×9", "energy_of_the_equation_per_molecule_eV": {"rev-vdW-DF2": -3.86, "r²SCAN+rVV10": -3.96, "optB88-vdW": -4.38, "BEEF-vdW": -3.09}, "energy_per_area_in_rev-vdW-DF2_eV_per_nm²": -17.6, "change_of_work_function_eV": {"rev-vdW-DF2": -2.88, "r²SCAN+rVV10": -3.05, "optB88-vdW": -2.84, "BEEF-vdW": -2.77}, "work_function_of_the_clean_slab_eV": {"rev-vdW-DF2": 5.15, "r²SCAN+rVV10": 5.15, "optB88-vdW": 5.07, "BEEF-vdW": 5.09}, "tilt_of_each_tail_degrees": [38], "thickness_Å": 15.3, "gauche_bonds_within_the_cell's_tails": 0, "each_molecule's_bonds_to_the_face_Å": ["O–W 2.18, O–W 2.22, O–W 2.36"], "packings_relaxed_with_the_potential": 219, "DFT's_other_packings_above_it_eV_per_molecule": [0.0, 0.04]}, {"molecules_per_nm²": 3.9, "area_per_molecule_Å²": 25.6, "molecules_in_the_cell": 2, "k_points": "4×8", "energy_of_the_equation_per_molecule_eV": {"rev-vdW-DF2": -3.65, "r²SCAN+rVV10": -3.71, "optB88-vdW": -4.14, "BEEF-vdW": -3.01}, "energy_per_area_in_rev-vdW-DF2_eV_per_nm²": -14.2, "change_of_work_function_eV": {"rev-vdW-DF2": -2.76, "r²SCAN+rVV10": -2.9, "optB88-vdW": -2.74, "BEEF-vdW": -2.64}, "work_function_of_the_clean_slab_eV": {"rev-vdW-DF2": 5.16, "r²SCAN+rVV10": 5.15, "optB88-vdW": 5.1, "BEEF-vdW": 5.11}, "tilt_of_each_tail_degrees": [44, 47], "thickness_Å": 14.0, "gauche_bonds_within_the_cell's_tails": 0, "each_molecule's_bonds_to_the_face_Å": ["O–W 2.21, O–W 2.24, O–W 2.37", "O–W 2.17, O–W 2.18, O–W 2.37"], "packings_relaxed_with_the_potential": 236, "DFT's_other_packings_above_it_eV_per_molecule": [0.02, 0.11]}, {"molecules_per_nm²": 3.42, "area_per_molecule_Å²": 29.3, "molecules_in_the_cell": 1, "k_points": "7×8", "energy_of_the_equation_per_molecule_eV": {"rev-vdW-DF2": -3.52, "r²SCAN+rVV10": -3.56, "optB88-vdW": -4.0, "BEEF-vdW": -2.92}, "energy_per_area_in_rev-vdW-DF2_eV_per_nm²": -12.0, "change_of_work_function_eV": {"rev-vdW-DF2": -2.52, "r²SCAN+rVV10": -2.7, "optB88-vdW": -2.49, "BEEF-vdW": -2.43}, "work_function_of_the_clean_slab_eV": {"rev-vdW-DF2": 5.12, "r²SCAN+rVV10": 5.14, "optB88-vdW": 5.08, "BEEF-vdW": 5.09}, "tilt_of_each_tail_degrees": [53], "thickness_Å": 12.7, "gauche_bonds_within_the_cell's_tails": 0, "each_molecule's_bonds_to_the_face_Å": ["O–W 2.18, O–W 2.22, O–W 2.44"], "packings_relaxed_with_the_potential": 236, "DFT's_other_packings_above_it_eV_per_molecule": [0.07, 0.14]}], "between_the_densities": {"molecules_per_nm²_with_the_lowest_energy_per_molecule": {"rev-vdW-DF2": 4.55, "r²SCAN+rVV10": 4.55, "optB88-vdW": 4.55, "BEEF-vdW": 4.55}, "one_density_is_within_0.05_eV_of_the_lowest_in_every_method": true, "energy_of_each_added_molecule_eV": {"from 3.42 to 3.90 per nm²": {"rev-vdW-DF2": -4.5, "r²SCAN+rVV10": -4.8, "optB88-vdW": -5.1, "BEEF-vdW": -3.7}, "from 3.90 to 4.55 per nm²": {"rev-vdW-DF2": -5.1, "r²SCAN+rVV10": -5.5, "optB88-vdW": -5.8, "BEEF-vdW": -3.6}}, "note": "An added molecule's energy is a small difference between two layers, which magnifies their errors several times."}, "structure_of_one_layer": {"molecules_per_nm²": 4.55, "cell_Å": [[-2.518, -4.361, 0.0], [2.518, -4.361, 0.0], [0.0, 0.0, 48.0]], "atoms_Å": ["W 0.00 -5.81 1.00 held", "C -0.84 -1.45 2.42 held", "W 0.00 -5.81 3.83 held", "C -0.84 -1.45 5.26", "W -0.00 -5.81 6.68", "C -0.84 -1.45 8.12", "W 0.01 -5.82 9.51", "W 0.00 -2.91 1.00 held", "C 1.68 -2.91 2.42 held", "W 0.00 -2.91 3.83 held", "C 1.68 -2.91 5.26", "W 0.00 -2.91 6.68", "C 1.68 -2.91 8.12", "W -0.00 -2.90 9.49", "W 0.00 0.00 1.00 held", "C -0.84 -4.36 2.42 held", "W 0.00 0.00 3.83 held", "C -0.84 -4.36 5.26", "W 0.00 0.00 6.68", "C -0.84 -4.36 8.12", "W -0.00 0.00 9.52", "O 2.35 -4.43 11.70", "P 1.62 -5.68 12.19", "O 0.19 -5.94 11.73", "O 2.55 -7.00 11.83", "C 1.60 -5.58 13.99", "C 2.98 -5.31 14.62", "C 2.85 -4.76 16.04", "C 4.19 -4.43 16.70", "C 4.04 -3.78 18.07", "C 5.38 -3.42 18.73", "C 5.22 -2.72 20.08", "C 6.55 -2.37 20.74", "C 6.39 -1.66 22.09", "C 7.71 -1.32 22.77", "C 7.54 -0.63 24.12", "C 8.87 -0.30 24.79", "H 3.53 -6.81 11.94", "H 0.92 -4.74 14.21", "H 1.13 -6.49 14.40", "H 3.53 -4.59 13.99", "H 3.58 -6.24 14.62", "H 2.29 -5.48 16.68", "H 2.23 -3.84 16.01", "H 4.76 -3.75 16.04", "H 4.80 -5.35 16.78", "H 3.47 -4.45 18.74", "H 3.43 -2.86 17.98", "H 5.96 -2.77 18.04", "H 5.98 -4.34 18.85", "H 4.63 -3.36 20.76", "H 4.62 -1.80 19.94", "H 7.15 -1.73 20.06", "H 7.15 -3.29 20.88", "H 5.78 -2.30 22.76", "H 5.79 -0.73 21.94", "H 8.31 -0.67 22.10", "H 8.30 -2.24 22.90", "H 6.95 0.30 23.98", "H 6.93 -1.27 24.78", "H 8.73 0.20 25.76", "H 9.49 0.36 24.16", "H 9.45 -1.22 24.97"]}, "run_times": ["rev-vdW-DF2 relaxation of a molecule in VASP, with the learned potential PET-MAD-S choosing the steps, 4 runs (43 atoms): 391 to 605 s each on 32 vCPUs (AMD EPYC, Intel Xeon).", "single points of a molecule in VASP, in rev-vdW-DF2, optB88-vdW, BEEF-vdW (43 atoms): 412 s on 32 vCPUs (AMD EPYC).", "single points of a molecule in VASP, in r²SCAN+rVV10 (43 atoms): 683 s on 32 vCPUs (AMD EPYC).", "rev-vdW-DF2 relaxation of a molecule in VASP, with the learned potential PET-MAD-S choosing the steps (2 atoms): 160 s on 8 vCPUs (AMD EPYC).", "single points of a molecule in VASP, in rev-vdW-DF2, optB88-vdW, BEEF-vdW (2 atoms): 206 s on 8 vCPUs (AMD EPYC).", "single points of a molecule in VASP, in r²SCAN+rVV10 (2 atoms): 183 s on 8 vCPUs (AMD EPYC).", "search over packings with the learned potential PET-MAD-S and D3, 12 runs (33 to 70 atoms): 94 to 431 s each on 16 vCPUs (AMD EPYC, Intel Xeon).", "rev-vdW-DF2 relaxation in VASP, with the learned potential PET-MAD-S choosing the steps, 10 runs (63 to 133 atoms): 672 to 7,071 s each on 32 vCPUs (AMD EPYC, Intel Xeon).", "rev-vdW-DF2 relaxation in VASP, with the learned potential PET-MAD-S choosing the steps, 8 runs (21 to 49 atoms): 778 to 5,537 s each on 16 vCPUs (AMD EPYC, Intel Xeon).", "single points in VASP, in rev-vdW-DF2, optB88-vdW, BEEF-vdW, 4 runs (63 to 133 atoms): 2,493 to 8,065 s each on 32 vCPUs (AMD EPYC, Intel Xeon).", "single points in VASP, in r²SCAN+rVV10, 6 runs (21 to 133 atoms): 2,354 to 10,498 s each on 32 vCPUs (AMD EPYC, Intel Xeon).", "single points in VASP, in rev-vdW-DF2, with spin, 3 runs (63 to 133 atoms): 872 to 1,632 s each on 32 vCPUs (AMD EPYC).", "single points in VASP, in rev-vdW-DF2, optB88-vdW, BEEF-vdW, 4 runs (21 to 49 atoms): 2,557 to 7,446 s each on 16 vCPUs (AMD EPYC, Intel Xeon).", "search over packings with the learned potential PET-MAD-S and D3, 6 runs (73 to 133 atoms): 376 to 650 s each on 32 vCPUs (AMD EPYC, Intel Xeon)."]}